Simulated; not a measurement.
{"series": "Ordered monolayers: R = biphenyl-4-yl; bare wurtzite ZnO(10-10); 2.39 molecules per nm²", "what_changes": "the head", "about": "These values are gathered from the members' own records, and the series may have further members that aren't given here. A pair of members is compared in the methods that have both. The methods disagree on it if two put it in opposite orders, each by more than any stated margin, and it's otherwise too close to tell if one is within that margin. Signs are counted likewise. A percentage is null where the mean size is within the margin. Agreement between methods doesn't show that they're right.", "quantities": [{"quantity": "the energy of the equation, per molecule, in eV", "methods_and_checks": ["Plane-wave PAW DFT in VASP 6.6.1, at 0 K with no vibrations. rev-vdW-DF2 relaxed the structures, and r²SCAN+rVV10, optB88-vdW and BEEF-vdW are single points on those. These calculations missed our marks against measured monolayers, as their changes of work function are off by 69 to 87%, mostly too negative, and their energies are unchecked. A second, harder search of 55 random layers found a packing over 0.1 eV lower for 3 of them, by up to 0.3 eV (16%). It moved their changes of work function, which depend strongly on the packing, by about 0.14 eV (12%) on average, and by up to 1.6 eV."], "members": [{"member": "R–COOH → RCOO* + H*", "rev-vdW-DF2": -2.9, "r²SCAN+rVV10": -3.19, "optB88-vdW": -3.3, "BEEF-vdW": -2.61}, {"member": "R–PO(OH)₂ → RPO₃H* + H*", "note": "Protons moved as it relaxed. In each cell the molecules have given 3 to the face, where by the equation they give 2. The values are of the relaxed structure.", "rev-vdW-DF2": -3.77, "r²SCAN+rVV10": -4.09, "optB88-vdW": -4.13, "BEEF-vdW": -3.43}, {"member": "R–SH → RS* + H*", "rev-vdW-DF2": -2.59, "r²SCAN+rVV10": -2.87, "optB88-vdW": -2.91, "BEEF-vdW": -2.11}], "agreement": {"margin": 0.1, "all methods": {"on_each_member's_sign": {"agree": 3, "disagree": 0}, "on_each_pair's_order": {"agree": 3, "disagree": 0}}, "r²SCAN+rVV10 against rev-vdW-DF2": {"on_each_member's_sign": {"agree": 3, "disagree": 0}, "on_each_pair's_order": {"agree": 3, "disagree": 0}, "mean_difference": -0.297, "mean_absolute_difference_as_percent_of_the_mean_size": 9.6, "mean_absolute_difference_in_changes_between_members_as_percent_of_their_mean_size": 3.4}, "optB88-vdW against rev-vdW-DF2": {"on_each_member's_sign": {"agree": 3, "disagree": 0}, "on_each_pair's_order": {"agree": 3, "disagree": 0}, "mean_difference": -0.36, "mean_absolute_difference_as_percent_of_the_mean_size": 11.7, "mean_absolute_difference_in_changes_between_members_as_percent_of_their_mean_size": 6.8}, "BEEF-vdW against rev-vdW-DF2": {"on_each_member's_sign": {"agree": 3, "disagree": 0}, "on_each_pair's_order": {"agree": 3, "disagree": 0}, "mean_difference": 0.37, "mean_absolute_difference_as_percent_of_the_mean_size": 12.0, "mean_absolute_difference_in_changes_between_members_as_percent_of_their_mean_size": 16.1}}}, {"quantity": "the change of work function, in eV", "methods_and_checks": ["Plane-wave PAW DFT in VASP 6.6.1, at 0 K with no vibrations. rev-vdW-DF2 relaxed the structures, and r²SCAN+rVV10, optB88-vdW and BEEF-vdW are single points on those. These calculations missed our marks against measured monolayers, as their changes of work function are off by 69 to 87%, mostly too negative, and their energies are unchecked. A second, harder search of 55 random layers found a packing over 0.1 eV lower for 3 of them, by up to 0.3 eV (16%). It moved their changes of work function, which depend strongly on the packing, by about 0.14 eV (12%) on average, and by up to 1.6 eV."], "members": [{"member": "R–COOH → RCOO* + H*", "rev-vdW-DF2": -0.89, "r²SCAN+rVV10": -0.85, "optB88-vdW": -0.9, "BEEF-vdW": -0.82}, {"member": "R–PO(OH)₂ → RPO₃H* + H*", "note": "Protons moved as it relaxed. In each cell the molecules have given 3 to the face, where by the equation they give 2. The values are of the relaxed structure.", "rev-vdW-DF2": -0.1, "r²SCAN+rVV10": -0.01, "optB88-vdW": -0.1, "BEEF-vdW": 0.02}, {"member": "R–SH → RS* + H*", "rev-vdW-DF2": -0.69, "r²SCAN+rVV10": -0.62, "optB88-vdW": -0.69, "BEEF-vdW": -0.59}], "agreement": {"margin": 0.3, "all methods": {"on_each_member's_sign": {"agree": 2, "disagree": 0, "too_close_to_tell": 1}, "on_each_pair's_order": {"agree": 2, "disagree": 0, "too_close_to_tell": 1}}, "r²SCAN+rVV10 against rev-vdW-DF2": {"on_each_member's_sign": {"agree": 2, "disagree": 0, "too_close_to_tell": 1}, "on_each_pair's_order": {"agree": 2, "disagree": 0, "too_close_to_tell": 1}, "mean_difference": 0.0667, "mean_absolute_difference_as_percent_of_the_mean_size": 11.9, "mean_absolute_difference_in_changes_between_members_as_percent_of_their_mean_size": 6.3}, "optB88-vdW against rev-vdW-DF2": {"on_each_member's_sign": {"agree": 2, "disagree": 0, "too_close_to_tell": 1}, "on_each_pair's_order": {"agree": 2, "disagree": 0, "too_close_to_tell": 1}, "mean_difference": -0.00333, "mean_absolute_difference_as_percent_of_the_mean_size": 0.6, "mean_absolute_difference_in_changes_between_members_as_percent_of_their_mean_size": 1.3}, "BEEF-vdW against rev-vdW-DF2": {"on_each_member's_sign": {"agree": 2, "disagree": 0, "too_close_to_tell": 1}, "on_each_pair's_order": {"agree": 2, "disagree": 0, "too_close_to_tell": 1}, "mean_difference": 0.0967, "mean_absolute_difference_as_percent_of_the_mean_size": 17.3, "mean_absolute_difference_in_changes_between_members_as_percent_of_their_mean_size": 6.3}}}]}